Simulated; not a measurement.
{"reaction": "SiH(N(CH3)2)3 + O → Si(N(CH3)2)3 + OH", "what": "Abstraction in the gas: O takes H from Si.", "about": "One reaction of two uncharged molecules in the gas. The first is a precursor for atomic layer or chemical vapour deposition, a fragment of one or the product of its earlier exchanges, and the other a co-reactant, etchant, by-product or radical that it may meet. Such reactions run where doses overlap, and are only analogues of those on a surface. The reaction was listed by rule, so the same pair may react faster in another way, and its molecules may never have been made. Each is taken as a monomer, though some, such as BH3 and many of Al's, dimerise. Formulas show which atoms are joined, and no multiple bonds.", "method": {"program": "PySCF 2.15.1, in Gaussian basis sets with density fitting. Elements beyond Kr have scalar-relativistic core potentials, and lighter ones no relativity.", "search": "The learned potential OrbMol-v2 searched each molecule's shapes, conformers and spins. It sought the path from random guesses with the bonds half made, and by drawing the free molecules together, and followed each saddle down on both sides. Isomers of one complex are taken to interconvert freely.", "structures": "The lowest few forms of each molecule and the lowest path's saddles were relaxed in ωB97X-D3(BJ), in def2-TZVP with def2-SVP on C and H. So were that path's intermediates, and the reactants' complex and the deepest one where the potential binds them by over 34 kJ/mol, in one whole spin. That functional also gave the harmonic vibrations (by finite differences), the dipoles, the Mayer bond orders and the Hirshfeld charges, whose free atoms are spherical, spin-restricted Hartree–Fock ones.", "energies": "Single points on those structures in def2-TZVPD, with no counterpoise correction. ωB97M-V is the main method, and each molecule has the spin that is lowest in it. Open shells are unrestricted, and so is a singlet saddle, pair's complex or molecule with a partly filled d shell, where ωB97X-D3(BJ) finds that lower. Those states were tested for stability only in that functional, from which the others start. The d⁰ molecules of Cr, Ru and Os were tested too, unless a doubt says otherwise, but are taken as open shells only where all four functionals prefer that by 8 kJ/mol or more, since exact exchange favours it. Other singlet molecules are restricted and untested. r²SCAN has no exact exchange, and usually puts barriers too low. Spin–orbit coupling is left out, but for the levels of free O, OH and halogen atoms, which are from separate first-order PBE0 runs in our DFT code.", "thermal_terms": "Ideal gases at 1 bar, of rigid rotors with unscaled harmonic vibrations, each in one conformer. The entropy of modes under about 100 cm⁻¹ is damped by Grimme's formula. All the methods share these terms."}, "known_errors": ["Against measurements on small molecules, ωB97M-V missed three of our five marks. Its reaction enthalpies are off by 7 kJ/mol on average (8%) in 27 cases with no transition metal, which passed, and by 20 (24%) in 14 with one, which missed. Its 16 rates of abstraction are off threefold on average, which passed. Its 12 other rates are off twentyfold, and their changes between like cases by 106%, which missed. The worst are its only two of transition metals: Ti(NMe2)4 with NH3 is ten million times too slow, for no known reason, and Fe(CO)4 with H2, which changes spin, 20,000 times too fast. Its 20 activation energies are off by 7 kJ/mol (42%), which missed. In that order CCSD(T), which lacks that Ti case, is off by 6%, 16%, elevenfold, eightfold and 21%. Four more cases have no calculated rate. Nearly all the rates are of silanes and germanes, and none is of Mo, W, Ru, Rh or Ir, nor of an exchange between centres, a silylation, an addition to an oxo or a transfer of O.", "In 47 random cases with a rate, most of them small, a separate search from other random starts gave one over ten times higher in 1 (2%), by 300,000 times, and over ten times lower in 2.", "DFT refines only the potential's lowest saddle for a stage, unless that fails. "], "molecules": {"SiH(N(CH3)2)3": {"spin": "singlet", "reacting_bonds": ["Si–H 1.49 Å, order 0.97"], "charges_e": ["Si +0.41"], "dipole_D": 1.03, "symmetry_number": 3}, "O": {"spin": "triplet", "dipole_D": 0.0, "symmetry_number": 1}, "Si(N(CH3)2)3": {"spin": "doublet", "dipole_D": 1.0, "symmetry_number": 3}, "OH": {"spin": "doublet", "reacting_bonds": ["O–H 0.98 Å, order 0.99"], "charges_e": ["O -0.17"], "dipole_D": 1.75, "symmetry_number": 1}}, "reaction_enthalpy_at_298_K_kJ_mol": {"ωB97M-V": -28.8, "PW6B95-D3(BJ)": -39.2, "PBE0-D3(BJ)": -48.1, "r²SCAN-D4": -62.1, "range": "33.3 kJ/mol, 75% of their mean size", "signs": "agree"}, "of_which_zero_point_kJ_mol": -3.4, "reaction_entropy_at_298_K_J_mol_K": 42.9, "ωB97M-V_reaction_free_energy_at_1_bar_kJ_mol": {"100 °C": -44.6, "200 °C": -48.6, "300 °C": -52.5, "400 °C": -56.4}, "paths": [{"whole_spin": "triplet", "tries": 224, "path": "The lowest found, which DFT didn't confirm whole, so it has no rate. A lower one may exist.", "stages": [{"no_saddle_in_DFT": "The potential has one between the reactants' complex and the products' complex. DFT converged no saddle from it.", "electronic_energy_of_the_potentials_saddle_over_the_free_reactants_kJ_mol": {"ωB97M-V": -12.0, "PW6B95-D3(BJ)": -29.4, "PBE0-D3(BJ)": -33.9, "r²SCAN-D4": -54.0, "range": "42.0 kJ/mol, 130% of their mean size", "signs": "agree"}}], "lowest_complexes_found": [{"what": "the products' complex", "enthalpy_over_the_free_reactants_at_298_K_kJ_mol": {"ωB97M-V": -51.9, "PW6B95-D3(BJ)": -59.4, "PBE0-D3(BJ)": -70.9, "r²SCAN-D4": -88.0, "range": "36.1 kJ/mol, 53% of their mean size", "signs": "agree"}, "entropy_at_298_K_J_mol_K": -97.5, "parting": ["Si–H 2.83 Å, order 0.00"], "forming": ["O–H 1.00 Å, order 0.93"], "charge_on_the_first_reactants_atoms_e": 0.21, "spin_on_them": 1.04}]}], "run_times": ["search over shapes, conformers and spins, with the learned potential OrbMol-v2, 2 runs (28 to 29 atoms): 83 to 133 s each on 16 vCPUs (AMD EPYC).", "ωB97X-D3(BJ) relaxations and vibrations, and single points in four functionals, in PySCF, 2 runs (28 to 29 atoms): 1,733 to 2,529 s each on 16 vCPUs (AMD EPYC).", "ωB97X-D3(BJ) relaxations and vibrations, and single points in four functionals, in PySCF, 2 runs (1 to 2 atoms): 5 to 7 s each on 4 vCPUs (AMD EPYC).", "search over shapes, conformers and spins, with the learned potential OrbMol-v2 (2 atoms): 9 s on 4 vCPUs (Intel Xeon).", "search for a reaction's path, with the learned potential OrbMol-v2, 2 runs (30 atoms): 657 to 1,296 s each on 16 vCPUs (AMD EPYC, Intel Xeon).", "ωB97X-D3(BJ) saddle search and vibrations, and single points in four functionals, in PySCF (30 atoms): 56,187 s on 16 vCPUs (AMD EPYC).", "ωB97X-D3(BJ) relaxation of a complex, its vibrations, and single points in four functionals, in PySCF (30 atoms): 3,358 s on 16 vCPUs (AMD EPYC).", "ωB97X-D3(BJ) relaxation of a complex, in PySCF (30 atoms): 1,989 s on 16 vCPUs (AMD EPYC)."]}